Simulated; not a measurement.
{"formula": "Hf3Mo2Ga3", "space_group": "P6_3/mcm", "property": "orbital make-up of the electronic states", "method": {"name": "r²SCAN, with Löwdin's projections of the states", "program": "our DFT code", "known_error": "In our tests on 61 crystals, our DFT code and VASP agreed within 0.05 eV on a centre and 1 point on a share nine times in ten, but another choice of orbitals often changes a share by 10 to 60% of itself, and typically moves a centre by 0.1 eV, or by 0.3 for an early metal's d and 0.7 for a metal's p."}, "notes": ["Our DFT code projects the states on free atoms' orbitals, made orthogonal by Löwdin's method, and our own script averages over energy, so counts and shares are approximate.", "A shell's centre is the mean energy of the middle 80% of its filled states, over all its element's atoms, and its marks are the means around their 10% and 90% points. Its count includes its share of the bonds, so a formally empty shell has one too.", "Energies are from the Fermi level, and states are counted down to −17 eV. A shell may have gaps between its marks, so its centre is a mean and needn't be a level. Weight in a distant band can pull a mark far out, and the centre too.", "Densities of states are of both spins, and are converged to about 5%, except beside narrow peaks and in dips. Those at the Fermi level are averaged over about 0.1 eV, so beside a steep edge they take in its tail.", "The rest of the states lies in shells that aren't named, such as most elements' outer s, or in no orbital, as between the atoms. Most metals' empty p shells aren't projected on, so their neighbours' counts and shares take in part of that weight.", "These states are calculated without spin–orbit coupling, which would split Hf 5d."], "values": {"filled_shells": {"Hf 5d": {"electrons_per_atom": 3.0, "centre_eV": -1.94, "lower_mark_eV": -5.6, "upper_mark_eV": -0.6}, "Mo 4d": {"electrons_per_atom": 5.2, "centre_eV": -2.2, "lower_mark_eV": -5.0, "upper_mark_eV": -0.7}, "Ga 4s": {"electrons_per_atom": 1.0, "centre_eV": -6.99, "lower_mark_eV": -8.7, "upper_mark_eV": -3.2}, "Ga 4p": {"electrons_per_atom": 2.4, "centre_eV": -2.67, "lower_mark_eV": -5.9, "upper_mark_eV": -0.8}}, "states_at_the_fermi_level_per_eV_per_atom": 0.36, "mean_states_per_eV_per_atom_in_ranges_from_the_fermi_level": {"−1.5 to 0 eV": 0.88, "−0.3 to 0 eV": 0.46, "0 to 0.3 eV": 0.4, "0 to 1.5 eV": 0.56}, "shares_at_the_fermi_level_percent": {"Mo 4d": 46, "Hf 5d": 39, "Ga 4p": 9, "Ga 4s": 1, "the rest": 4}, "states_at_the_fermi_level_per_eV_per_atom_of_its_element": {"Hf 5d": 0.38, "Mo 4d": 0.67, "Ga 4s": 0.013, "Ga 4p": 0.087}}, "structure": {"cell": {"a": 7.811, "c": 5.288}, "sites": [["Hf", "6g", 0.251, 0, 0.25], ["Mo", "4d", "1/3", "2/3", 0], ["Ga", "6g", 0.6011, 0, 0.25]], "relaxed_in": "r²SCAN", "starting_structure": "a guess, made by putting other elements into another crystal's structure, and relaxing or resizing it with learned potentials"}, "ground_state": {"method": "r²SCAN", "program": "our DFT code", "energy_above_hull_meV_per_atom": 0, "magnetic_order": "none"}, "notes_on_the_results": {"notes": ["Within 1.5 eV of the Fermi level the density of states, per eV and atom and averaged over about 0.1 eV, is highest (1.60) at −1.30 eV. It stays above half of that from −1.93 to −0.83 eV, which reaches beyond those 1.5 eV. Within 1.5 eV of the Fermi level it is lowest (0.34) at +0.05 eV."]}, "run_times": {"this_property": ["Our DFT code, r²SCAN single point with density of states (16 atoms, 252 k-points, 1,300-point k-mesh for the density of states): 49 s on 16 vCPUs (Intel Xeon)."]}}